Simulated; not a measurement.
{"formula": "HgAs2", "space_group": "P2_1/c", "property": "orbital make-up of the electronic states", "method": {"name": "r²SCAN+rVV10, with Löwdin's projections of the states", "program": "our DFT code", "known_error": "In our tests on 61 crystals, our DFT code and VASP agreed within 0.05 eV on a centre and 1 point on a share nine times in ten, but another choice of orbitals often changes a share by 10 to 60% of itself, and typically moves a centre by 0.1 eV, or by 0.3 for an early metal's d and 0.7 for a metal's p."}, "notes": ["Our DFT code projects the states on free atoms' orbitals, made orthogonal by Löwdin's method, and our own script averages over energy, so counts and shares are approximate.", "A shell's centre is the mean energy of the middle 80% of its filled states, over all its element's atoms, and its marks are the means around their 10% and 90% points. Its count includes its share of the bonds, so a formally empty shell has one too.", "Energies are from the valence-band top, and states are counted down to −17 eV. A shell may have gaps between its marks, so its centre is a mean and needn't be a level. Weight in a distant band can pull a mark far out, and the centre too.", "The shares of the highest filled and the lowest empty state are means over any states that are degenerate with them. Those within 0.3 eV can differ, since a flatter band nearby can outweigh that state.", "The rest of the states lies in shells that aren't named, such as most elements' outer s, or in no orbital, as between the atoms. Most metals' empty p shells aren't projected on, so their neighbours' counts and shares take in part of that weight.", "These states are calculated without spin–orbit coupling, which would split Hg 5d."], "caution": "The crystal's structure or ground state is in some doubt; see the notes after the results.", "values": {"filled_shells": {"Hg 5d": {"electrons_per_atom": 9.9, "centre_eV": -7.24, "lower_mark_eV": -7.8, "upper_mark_eV": -6.5}, "As 4s": {"electrons_per_atom": 1.8, "centre_eV": -10.96, "lower_mark_eV": -13.7, "upper_mark_eV": -4.6}, "As 4p": {"electrons_per_atom": 3.6, "centre_eV": -3.36, "lower_mark_eV": -8.3, "upper_mark_eV": -0.9}}, "shares_within_0.3_eV_of_the_valence_band_top_percent": {"As 4p": 84, "Hg 5d": 3, "As 4s": 3, "the rest": 10}, "shares_within_0.3_eV_of_the_conduction_band_bottom_percent": {"As 4p": 53, "As 4s": 17, "Hg 5d": 1, "the rest": 28}, "shares_of_the_highest_filled_state_percent": {"As 4p": 86, "Hg 5d": 3, "As 4s": 2, "the rest": 9}, "shares_of_the_lowest_empty_state_percent": {"As 4p": 52, "As 4s": 19, "Hg 5d": 1, "the rest": 27}}, "structure": {"cell": {"a": 9.84, "b": 7.824, "c": 8.395, "beta": 101.04}, "sites": [["Hg", "4e", 0.0751, 0.2223, 0.2972], ["Hg", "4e", 0.3903, 0.578, 0.2761], ["As", "4e", 0.095, 0.7025, 0.9617], ["As", "4e", 0.2153, 0.5253, 0.4695], ["As", "4e", 0.2682, 0.481, 0.9401], ["As", "4e", 0.3782, 0.5836, 0.7214]], "relaxed_in": "r²SCAN+rVV10", "starting_structure": "a guess, made by putting other elements into another crystal's structure, and relaxing or resizing it with learned potentials"}, "ground_state": {"method": "r²SCAN+rVV10", "program": "our DFT code", "energy_above_hull_meV_per_atom": 62, "magnetic_order": "none"}, "notes_on_the_results": {"notes": ["The remaining notes are on the crystal's structure and ground state.", "The crystal's relaxation moved far from the starting structure.", "Another structure of this formula, one built by analogy with a form of CdAs₂, in space group I4_122, lies 25 meV per atom below the crystal.", "In r²SCAN+rVV10, a gap as narrow as this crystal's is often half the real one, or less."]}, "run_times": {"this_property": ["Our DFT code, r²SCAN+rVV10 single point with density of states (24 atoms, 48 k-points, 294-point k-mesh for the density of states): 2.3 min on 16 vCPUs (Intel Xeon)."]}}